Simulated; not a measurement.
{"material": "amorphous Si₄₇Ta₄₃Al₁₀ oxynitride with 35% N", "family": "silicate, aluminate and oxynitride glasses", "design": {"Al": 10, "Mg": 0, "Sr": 0, "La": 0, "Y": 0, "Sc": 0, "Ta": 43, "Ti": 0, "nitrogen": 35}, "nominal_atomic_percent": {"Si": 16.53, "Ta": 15.13, "Al": 3.52, "O": 42.13, "N": 22.69}, "method": "One small cell of this glass, which a learned potential quenched from the melt. r²SCAN in the DFT code relaxed the atoms without spin, in a cell whose volume the potential had set, and HSE06 was run on the result. A gap lies between a cell's highest filled and lowest empty levels at Γ, so tail and defect states count. The formation energy is from the elements' crystals and O₂ and N₂ molecules, with no correction. The quench is many orders of magnitude faster than any real melt's, and the glass has no hydrogen or pores, so a deposited film may be denser or lighter. This composition may crystallise, unmix or lose nitrogen when it is really melted.", "check_against_measurements": "None of these values has been checked against measurements.", "atoms_in_the_cell": {"Al": 2, "N": 18, "O": 34, "Si": 14, "Ta": 12}, "shows_crystalline_order": false, "formation_energy_ev_per_atom": -2.195, "r2scan_gap_ev": 2.135, "hse06_gap_ev": 2.976, "relaxation": {"converged": true, "steps": 16, "energy_change_ev": -0.402, "largest_force_left_ev_per_angstrom": 0.03}, "structure_from_the_learned_potential": {"cubic_cell_side_angstrom": 10.41, "positions_angstrom": {"Al": [[2.863, 1.103, 1.796], [3.229, 6.254, 3.811]], "N": [[8.796, 7.215, 2.646], [7.474, 7.619, 7.858], [7.49, 8.28, 5.031], [4.926, 8.68, 0.174], [8.814, 5.421, 7.943], [10.135, 8.211, 0.221], [7.122, 10.15, 7.262], [8.39, 2.741, 7.242], [6.563, 5.072, 6.719], [3.678, 7.86, 2.869], [2.651, 1.927, 7.801], [0.122, 7.209, 8.355], [8.769, 1.192, 9.483], [9.785, 6.36, 5.675], [2.842, 4.359, 10.156], [10.341, 1.345, 6.878], [0.098, 5.274, 2.385], [4.154, 9.816, 8.351]], "O": [[3.726, 4.426, 7.516], [5.256, 1.676, 6.897], [0.307, 2.836, 4.259], [8.58, 5.869, 0.252], [5.083, 3.599, 1.043], [1.721, 5.283, 4.358], [1.878, 10.017, 6.097], [6.176, 0.484, 9.585], [9.635, 9.28, 6.273], [7.934, 4.549, 2.281], [4.934, 7.322, 7.968], [2.378, 8.24, 9.763], [8.865, 9.946, 1.815], [2.873, 0.221, 0.315], [3.145, 4.865, 2.501], [6.262, 7.867, 2.404], [6.942, 1.669, 1.531], [8.305, 0.646, 4.939], [0.714, 9.77, 8.479], [7.589, 8.834, 10.026], [6.697, 3.41, 8.884], [1.16, 4.866, 7.317], [6.0, 3.348, 3.455], [4.722, 6.151, 1.01], [7.053, 5.936, 4.213], [8.222, 3.677, 4.785], [0.493, 8.425, 2.963], [2.195, 0.116, 3.096], [0.331, 3.01, 9.037], [4.194, 10.004, 5.191], [4.32, 6.078, 5.155], [1.971, 7.583, 4.788], [1.801, 2.519, 1.846], [4.438, 1.469, 2.402]], "Si": [[3.526, 9.412, 9.931], [7.23, 4.335, 3.707], [0.465, 10.151, 6.913], [8.062, 9.686, 5.884], [10.361, 5.89, 7.298], [9.722, 8.556, 1.829], [9.684, 2.05, 8.321], [4.836, 7.686, 1.569], [0.843, 8.386, 9.352], [8.961, 5.678, 1.796], [3.905, 4.73, 0.972], [7.613, 4.2, 7.801], [7.32, 7.48, 3.531], [5.614, 2.485, 2.082]], "Ta": [[6.739, 1.521, 8.031], [7.828, 6.592, 6.275], [1.316, 3.9, 2.973], [3.617, 0.574, 6.955], [2.89, 9.192, 4.128], [0.359, 6.72, 4.025], [6.013, 8.88, 8.706], [4.762, 5.773, 6.92], [9.296, 2.187, 5.393], [8.762, 7.215, 9.336], [7.769, 0.35, 0.386], [2.162, 3.665, 8.554]]}}, "structure_relaxed_by_dft": {"cubic_cell_side_angstrom": 10.41, "positions_angstrom": {"Al": [[2.831, 1.097, 1.834], [3.368, 6.143, 3.645]], "N": [[8.817, 7.193, 2.632], [7.463, 7.662, 7.803], [7.557, 8.287, 5.013], [4.921, 8.65, 0.167], [8.786, 5.45, 7.906], [10.115, 8.181, 0.178], [7.141, 10.194, 7.213], [8.409, 2.776, 7.242], [6.541, 5.094, 6.714], [3.642, 7.827, 2.871], [2.679, 1.895, 7.92], [0.145, 7.164, 8.356], [8.714, 1.222, 9.501], [9.763, 6.342, 5.662], [2.836, 4.317, 10.154], [10.32, 1.355, 6.949], [0.087, 5.241, 2.366], [4.15, 9.801, 8.366]], "O": [[3.673, 4.469, 7.519], [5.237, 1.739, 6.957], [0.379, 2.89, 4.34], [8.544, 5.866, 0.22], [5.16, 3.587, 0.987], [1.787, 5.439, 4.259], [1.903, 10.12, 6.126], [6.16, 0.493, 9.627], [9.688, 9.288, 6.287], [7.911, 4.55, 2.274], [4.965, 7.306, 7.907], [2.394, 8.213, 9.785], [8.849, 9.898, 1.803], [2.872, 0.2, 0.367], [3.205, 4.723, 2.479], [6.252, 7.862, 2.418], [6.931, 1.648, 1.564], [8.423, 0.655, 4.927], [0.73, 9.743, 8.496], [7.597, 8.829, 9.977], [6.686, 3.406, 8.842], [1.121, 4.803, 7.257], [5.971, 3.385, 3.455], [4.723, 6.124, 1.043], [7.049, 5.948, 4.221], [8.211, 3.653, 4.785], [0.534, 8.393, 2.857], [2.22, 0.107, 3.154], [0.284, 3.067, 9.092], [4.202, 9.946, 5.203], [4.325, 6.105, 5.093], [1.73, 7.772, 4.944], [1.723, 2.495, 1.892], [4.407, 1.523, 2.414]], "Si": [[3.521, 9.408, 9.952], [7.235, 4.332, 3.717], [0.499, 10.17, 6.95], [8.126, 9.694, 5.886], [10.359, 5.864, 7.271], [9.73, 8.532, 1.785], [9.656, 2.096, 8.363], [4.819, 7.677, 1.574], [0.864, 8.351, 9.35], [8.962, 5.657, 1.768], [3.954, 4.676, 0.923], [7.584, 4.212, 7.768], [7.338, 7.485, 3.517], [5.612, 2.496, 2.087]], "Ta": [[6.69, 1.514, 8.09], [7.81, 6.601, 6.24], [1.312, 3.91, 2.975], [3.618, 0.592, 6.994], [2.867, 9.175, 4.189], [0.365, 6.785, 4.038], [6.012, 8.852, 8.68], [4.723, 5.762, 6.863], [9.341, 2.209, 5.44], [8.778, 7.198, 9.298], [7.768, 0.356, 0.419], [2.129, 3.633, 8.568]]}}, "run_times": ["a learned potential's quench at 7 K/ps in LAMMPS, 4 melts to a run, 4 runs (398 to 401 atoms): 3,771 to 4,404 s each on 4 vCPUs (AMD EPYC).", "a learned potential's quench of 6 small cells in LAMMPS (82 atoms): 387 s on 4 vCPUs (AMD EPYC).", "r²SCAN relaxation, 6 runs (77 to 82 atoms): 45 to 210 s each on 16 vCPUs (AMD EPYC, Intel Xeon).", "r²SCAN single point, 6 runs (77 to 82 atoms): 7 to 14 s each on 16 vCPUs (AMD EPYC, Intel Xeon).", "HSE06 single point, 6 runs (77 to 82 atoms): 16 to 33 s each on 16 vCPUs (Intel Xeon)."]}